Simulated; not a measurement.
{"property": "ideal biaxial strength", "host": "WC", "host_structure": "WC-type", "load": "biaxial tension in (1 0 -1 0)", "series": ["Ideal strengths of WC-type WC", "The ideal strength of WC-type crystals in biaxial tension in (1 0 -1 0)"], "definition": "The crystal is stretched equally along x and y, in (1 0 -1 0), as in a strained film. It is free along the normal, and its atoms relax. The stress is the mean of xx and yy. The x axis is along [-1 2 -1 0]. The ideal strength is the first peak of the true stress against the engineering strain, along a path that keeps the cell's periodicity and the symmetry that the load leaves. It is an upper bound for a crystal with no defects, and real ones usually fail far below it.", "method": "r²SCAN, PBEsol and RPBE each relaxed the crystal and followed its own path, in VASP 6.6.1 (a patched build), in a cell of 2 atoms with 9,261 k-points and Methfessel–Paxton smearing of 0.2 eV. All values are from plane waves to 600 eV and the PAW datasets W_sv_GW and C_GW_new. Stresses were corrected for the basis's Pulay stress. An optimiser of ours relaxed whatever the load's symmetry leaves free, until what was left should change the stress by about 1% or 0.02 GPa, though a point, even the peak, can be some 6% high where the crystal is about to give way. The highest point was then nudged, within that symmetry, and relaxed again more tightly. A fall of under 2% or 0.12 GPa isn't counted as a peak. The peak is the highest calculated point, so its strain can be off by half a step, and its stress can be about 2% low. The runs had no spin, and at the highest stress a start from parallel moments found no lower state. r²SCAN's path was tested near its highest stress, and further back if it was unstable there. The test took the phonons by finite displacements (Phonopy), at the 16 wavevectors of a supercell of 32 atoms with 216 k-points, and long waves in every direction from the elastic constants under that stress. It misses instabilities at other wavevectors, and any that has healed by that strain. Wavevectors are in the conventional cell's reciprocal vectors. A long wave's stiffness isn't given where a phonon at Γ is imaginary. There is no spin–orbit coupling, zero-point motion or temperature.", "known_errors": "Values of this sort haven't been checked against measurements. In a sample of cases, a finer k-mesh with less smearing moved most peaks by under 1%, but several metals' by up to 7%. Where a curve pauses, the mesh can also decide whether that pause counts as the first peak, and so change the value severalfold. Single points in a second code, our DFT code, on the same structures gave most peak stresses within 2%, and all over 1 GPa within 6%. A metal's first slope is less certain than its peak. ", "peak_stress_GPa": {"r2SCAN": 69.5, "PBEsol": 70.6, "RPBE": 63.2}, "agreement": "The methods span 7.4 GPa, or 11% of their mean size.", "strain_at_the_peak_percent": {"r2SCAN": 16.0, "PBEsol": 16.0, "RPBE": 16.0}, "how_the_path_ends": {"r2SCAN, PBEsol and RPBE": "The stress passes through a smooth peak."}, "earlier_instability": "In r²SCAN the path becomes unstable at very roughly 10.4% strain and 61.7 GPa, which is 89% of its highest stress, by a long elastic wave that runs along about (0, 0, 1) in x, y and z and moves the atoms along (0, 1, 0). The tests place it only between 60.8 and 65.9 GPa. Beyond that the crystal would leave this path. It may fail there, or turn into a less symmetric form that carries more, which wasn't followed.", "peak_stress_over_modulus_under_this_load_r2SCAN": 0.075, "unstrained_crystal": {"space_group": "P-6m2 (187)", "conventional_cell_to_which_the_indices_refer": {"r2SCAN": {"a_ang": 2.912, "c_ang": 2.836, "gamma": 120.0}, "PBEsol": {"a_ang": 2.899, "c_ang": 2.828, "gamma": 120.0}, "RPBE": {"a_ang": 2.933, "c_ang": 2.857, "gamma": 120.0}}, "modulus_under_this_load_from_the_elastic_constants_r2SCAN_GPa": 925, "the_same_from_a_parabola_through_the_path's_first_three_points_r2SCAN_GPa": 922, "structure_r2SCAN": {"cell_ang": [[-1.456, 0.0, 2.522], [2.912, 0.0, 0.0], [0.0, 2.836, 0.0]], "atoms_ang": ["W 0.000 0.000 0.000", "C 1.456 1.418 0.841"]}}, "path_r2SCAN": {"columns": ["strain_percent", "stress_GPa", "energy_meV_per_atom", "volume_change_percent", "strain_along_z_percent", "the_W–C_bond_that_stretches_most_ang"], "rows": ["0.0 | 0.0 | 0.0 | 0.0 | 0.0 | 2.199", "0.8 | 7.18 | 3.8 | 1.2 | -0.4 | 2.211", "2.0 | 17.2 | 23.0 | 2.9 | -1.1 | 2.231", "4.0 | 31.9 | 88.1 | 6.0 | -2.0 | 2.265", "6.0 | 43.8 | 189.3 | 9.1 | -2.9 | 2.301", "8.0 | 53.5 | 320.7 | 12.3 | -3.8 | 2.339", "10.0 | 60.8 | 476.5 | 15.6 | -4.5 | 2.378", "12.0 | 65.9 | 650.7 | 18.8 | -5.3 | 2.419", "14.0 | 68.9 | 837.4 | 22.0 | -6.2 | 2.462", "16.0 | 69.5 | 1031.2 | 25.1 | -7.0 | 2.511", "17.0 | 69.1 | 1128.3 | 26.6 | -7.5 | 2.535", "18.0 | 65.3 | 1222.4 | 27.4 | -8.5 | 2.566"]}, "tests_of_stability_r2SCAN": {"columns": ["strain_percent", "lowest_phonon", "stiffness_of_the_softest_long_wave_GPa"], "rows": ["8.0 | 3.77 THz at q = (0, 0, 0.5) | 156.4", "10.0 | 3.36 THz at q = (0, 0, 0.5) | 70.9", "12.0 | 2.93 THz at q = (0.25, -0.5, 0) | -322.0", "14.0 | 4.02i THz at Γ | –"]}, "path_PBEsol_strain_percent_and_stress_GPa": "0.0 0.04; 0.8 7.12; 2.0 17.1; 4.0 31.6; 6.0 43.7; 8.0 53.5; 10.0 60.9; 12.0 66.2; 14.0 69.6; 16.0 70.6; 17.0 70.5; 18.0 67.9", "path_RPBE_strain_percent_and_stress_GPa": "0.0 0.0; 0.8 6.6; 2.0 15.8; 4.0 29.2; 6.0 40.2; 8.0 49.0; 10.0 55.5; 12.0 60.1; 14.0 62.8; 16.0 63.2; 17.0 62.9; 18.0 59.3", "at_the_highest_stress_r2SCAN": {"space_group": "Amm2 (38)", "stresses_xx_yy_zz_yz_xz_xy_GPa_tension_positive": [55.3, 83.7, -0.03, 0.0, 0.0, 0.0], "bonds_in_the_cell_with_their_lengths_unstrained_and_here_ang": ["4 W–C: 2.20 to 2.51", "2 W–C: 2.20 to 2.21"], "structure": {"cell_ang": [[-1.689, 0.0, 2.344], [3.378, 0.0, 0.0], [0.0, 3.289, 0.0]], "atoms_ang": ["W 0.000 0.000 -0.042", "C 1.689 1.645 0.824"]}}, "run_times": ["r²SCAN relaxation of the crystal, in VASP (2 atoms): 256 s on 16 vCPUs (AMD EPYC).", "r²SCAN relaxations along the path, in VASP, 2 runs (2 atoms): 436 to 1,220 s each on 16 vCPUs (AMD EPYC).", "r²SCAN single point at the peak, and a trial of moments, in VASP (2 atoms): 384 s on 16 vCPUs (AMD EPYC).", "r²SCAN phonons and stiffness of the unstrained crystal, in VASP (32 atoms): 1,684 s on 32 vCPUs (Intel Xeon).", "r²SCAN phonons and stiffness of the strained crystal, in VASP, 4 runs (32 atoms): 4,200 to 6,943 s each on 32 vCPUs (AMD EPYC, Intel Xeon).", "PBEsol relaxation of the crystal, in VASP (2 atoms): 64 s on 16 vCPUs (AMD EPYC).", "PBEsol relaxations along the path, in VASP (2 atoms): 635 s on 16 vCPUs (AMD EPYC).", "RPBE relaxation of the crystal, in VASP (2 atoms): 47 s on 16 vCPUs (AMD EPYC).", "RPBE relaxations along the path, in VASP (2 atoms): 544 s on 16 vCPUs (AMD EPYC)."]}